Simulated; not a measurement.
{"formula": "ZrSnTe3", "space_group": "Pnma", "property": "band gap", "method": {"name": "HSE06, without phonons or spin–orbit coupling, but for the values that name the coupling", "program": "dft", "known_error": "In our tests on 27 semiconductors to which it gave under 1 eV, HSE06 missed the measured gap by 0.2 eV on average."}, "notes": ["HSE06's band edges were sought on its k-mesh, at points where the ground state's bands lie at or near their edges, and where its own levels pointed to a narrower gap. So a place that symmetry doesn't fix is usually taken from those bands, and is only rough.", "The change that spin–orbit coupling makes to the gap is from HSE06 made self-consistent with it.", "In our tests on 16 gaps under 4 eV, HSE06 with the coupling was 0.2 eV narrower than measured on average, and it can be 1 eV narrower in an ionic crystal.", "Coordinates of k are in the reciprocal axes of the conventional cell.", "The remaining notes are on the crystal's structure and ground state.", "The ground state's band edges weren't searched for again with spin–orbit coupling, so its gap with that may be too wide. The ground state's two gaps alone don't show whether spin–orbit coupling has inverted the bands."], "structure": {"cell": {"a": 10.411, "b": 4.1, "c": 15.469}, "sites": [["Zr", "4c", 0.1569, 0.25, 0.0465], ["Sn", "4c", 0.0573, 0.25, 0.6588], ["Te", "4c", 0.0151, 0.25, 0.8857], ["Te", "4c", 0.1692, 0.25, 0.4809], ["Te", "4c", 0.2647, 0.25, 0.2197]], "relaxed_in": "r²SCAN+rVV10", "starting_structure": "a guess, made by putting other elements into another crystal's structure, and relaxing or resizing it with learned potentials"}, "values": {"band_gap_eV": 0.62, "gap_type": "indirect, but nearly direct", "valence_top_at": "near k = (0.22, 0, 0.31)", "conduction_bottom_at": "zone-boundary point k = (0.5, 0, 0)", "least_direct_gap_eV": 0.63, "least_direct_gap_at": "near k = (0.25, 0, 0.33)", "band_gap_with_spin_orbit_eV": 0.42, "gap_type_with_spin_orbit": "indirect", "least_direct_gap_with_spin_orbit_eV": 0.45}, "ground_state": {"method": "r²SCAN+rVV10", "program": "dft", "energy_above_hull_meV_per_atom": 22, "band_gap_eV": 0.37, "band_gap_with_spin_orbit_eV": 0.21, "magnetic_order": "none"}, "notes_on_the_results": {"notes": ["At their nearest, the two edges' k-points lie 0.21 Å⁻¹ apart."]}, "run_times": {"this_property": ["HSE06 single point with band energies, 2 runs (20 atoms, 24 k-points, bands at 8 k-points): 45 to 50 s each on 32 vCPUs (AMD EPYC).", "HSE06 single point with band energies (20 atoms, 6 k-points, bands at 9 k-points): 36 s on 16 vCPUs (AMD EPYC).", "HSE06+SOC single point with band energies, 2 runs (20 atoms, 24 k-points): 5.0 min (bands at 2 k-points) and 6.9 min (bands at 5 k-points) on 32 vCPUs (AMD EPYC).", "Together these used 7.4 vCPU-hours."]}}